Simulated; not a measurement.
{"formula": "V6InSi", "space_group": "Pm-3", "property": "plasma frequency and Fermi velocity", "method": {"name": "r²SCAN", "program": "The DFT code and BoltzTraP2 26.3.1", "known_error": "In our tests on 28 metals, its plasma frequencies missed the measured ones by 13% in the median and were mostly too high, most of all in the magnets Fe and FeSn, at 1.7 and 2.6 times the measured."}, "notes": ["BoltzTraP2 interpolated the bands from 399 irreducible k-points. The sums over the Fermi surface are at 300 K, without spin–orbit coupling, averaged over magnetic domains. The plasma frequency is Drude's, unscreened. All electrons are taken to have one mean free path λ, which isn't calculated. Correlations that make electrons heavier are left out.", "These are the figures of the magnetic order that is given, and can change much with that order.", "The remaining notes are on the crystal's structure and ground state.", "r²SCAN can give a metal moments that are too large, or that the real one lacks, and can choose the wrong order."], "caution": "The crystal's structure or ground state is in some doubt; see the notes after the results.", "values": {"plasma_frequency_eV": 2.08, "rms_fermi_velocity_1e5_m_per_s": 1.29, "resistivity_times_mean_free_path_1e-16_ohm_m2": 16.8}, "structure": {"cell": {"a": 4.83}, "sites": [["V", "6f", 0.2655, 0, 0.5], ["In", "1a", 0, 0, 0], ["Si", "1b", 0.5, 0.5, 0.5]], "relaxed_in": "r²SCAN", "starting_structure": "a guess, made by putting other elements into a structure that a learned potential had relaxed, and scaling its cell"}, "ground_state": {"method": "r²SCAN", "program": "dft", "energy_above_hull_meV_per_atom": 105, "magnetic_order": "antiferromagnetic", "kind_of_order_is_decided_in_this_method": false}, "notes_on_the_results": {"notes": ["On their own k-mesh, these sums have 1.41 states per eV and atom at the Fermi level.", "The remaining notes are on the crystal's structure and ground state.", "The magnetic order is undecided, since the lowest states are too close to rank with confidence.", "In its magnetic order, a distortion strains the crystal by up to 0.7% and shifts atoms by up to 0.02 Å, which is averaged out in the structure that is given."]}, "run_times": {"this_property": ["r²SCAN single point with band energies, 5 runs (16 atoms, 432 k-points, spin-polarised): from 47 s (bands at 63 k-points) to 2.1 min (bands at 320 k-points) on 16 vCPUs (AMD EPYC), summing to 7.4 min.", "BoltzTraP2, band interpolation and Boltzmann transport, 3 runs (16 atoms, 26 bands): from 6 s (63 irreducible k-points) to 6 s (399 irreducible k-points) on 4 vCPUs (Intel Xeon), summing to 18 s.", "Together these used 2.0 vCPU-hours."]}}